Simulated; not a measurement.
{"formula": "AcSiBO5", "space_group": "P3_121", "property": "orbital make-up of the electronic states", "method": {"name": "r²SCAN, with Löwdin's projections of the states", "program": "our DFT code", "known_error": "In our tests on 61 crystals, our DFT code and VASP agreed within 0.05 eV on a centre and 1 point on a share nine times in ten, but another choice of orbitals often changes a share by 10 to 60% of itself, and typically moves a centre by 0.1 eV, or by 0.3 for an early metal's d and 0.7 for a metal's p."}, "notes": ["Our DFT code projects the states on free atoms' orbitals, made orthogonal by Löwdin's method, and our own script averages over energy, so counts and shares are approximate.", "A shell's centre is the mean energy of the middle 80% of its filled states, over all its element's atoms, and its marks are the means around their 10% and 90% points. Its count includes its share of the bonds, so a formally empty shell has one too.", "What a shell has below the lowest energy that is counted, as in the 2s bands of N, O and F, is left out, so its count can be short.", "Energies are from the valence-band top, and states are counted down to −12 eV. A shell may have gaps between its marks, so its centre is a mean and needn't be a level. Weight in a distant band can pull a mark far out, and the centre too.", "The shares of the highest filled and the lowest empty state are means over any states that are degenerate with them. Those within 0.3 eV can differ, since a flatter band nearby can outweigh that state.", "The d shell of Ac is wide enough to take in part of the neighbours' states, so its weight in the filled states can be too high.", "The f shell of Ac is empty in the free atom, so its count is mixed in from other states, and its weight in the filled states depends much on the projection.", "r²SCAN puts the empty f levels of Ac too low, so their share of the lowest empty states can be too high.", "The values leave out spin–orbit coupling.", "The remaining notes are on the crystal's structure and ground state.", "The gap in r²SCAN is typically 20 to 30% too narrow, by our tests."], "caution": "Some of these results are doubtful; see the notes after them.", "values": {"filled_shells": {"Ac 6d": {"electrons_per_atom": 1.0, "centre_eV": -2.84, "lower_mark_eV": -5.3, "upper_mark_eV": -1.2}, "Ac 5f": {"electrons_per_atom": 0.4, "centre_eV": -2.28, "lower_mark_eV": -5.4, "upper_mark_eV": -0.7}, "Si 3p": {"electrons_per_atom": 0.9, "centre_eV": -4.2, "lower_mark_eV": -7.2, "upper_mark_eV": -1.9}, "B 2p": {"electrons_per_atom": 1.0, "centre_eV": -5.98, "lower_mark_eV": -7.7, "upper_mark_eV": -3.1}, "O 2p": {"electrons_per_atom": 4.9, "centre_eV": -2.81, "lower_mark_eV": -6.7, "upper_mark_eV": -0.8}}, "shares_within_0.3_eV_of_the_valence_band_top_percent": {"O 2p": 95, "Ac 6d": 1, "Ac 5f": 1, "the rest": 2}, "shares_within_0.3_eV_of_the_conduction_band_bottom_percent": {"O 2p": 3, "Ac 5f": 3, "Ac 6d": 2, "Si 3p": 1, "the rest": 90}, "shares_of_the_highest_filled_state_percent": {"O 2p": 96, "Ac 5f": 2, "Ac 6d": 1, "the rest": 1}, "shares_of_the_lowest_empty_state_percent": {"Ac 5f": 2, "Ac 6d": 1, "O 2p": 1, "Si 3p": 1, "the rest": 94}}, "structure": {"cell": {"a": 6.989, "c": 6.886}, "sites": [["Ac", "3a", 0.3949, 0, "1/3"], ["Si", "3b", 0.4086, 0, "5/6"], ["B", "3a", 0.8935, 0, "1/3"], ["O", "3b", 0.9633, 0, "5/6"], ["O", "6c", 0.1377, 0.5949, 0.3253], ["O", "6c", 0.1484, 0.3359, 0.029]], "relaxed_in": "r²SCAN", "starting_structure": "a guess, made by putting other elements into another crystal's structure, and relaxing or resizing it with learned potentials"}, "ground_state": {"method": "r²SCAN", "program": "our DFT code", "energy_above_hull_meV_per_atom": 0, "magnetic_order": "none"}, "notes_on_the_results": {"notes": ["The rest of the states lies in shells that aren't named, such as most elements' outer s, or in no orbital, as between the atoms. At the conduction-band bottom it is so large that the named shells are a poor description. Most metals' empty p shells aren't projected on, so their neighbours' counts and shares take in part of that weight.", "The remaining notes are on the crystal's structure and ground state.", "The crystal's relaxation began in space group P3_1 with 24 atoms in the primitive cell, and ended within 0.03 Å of the higher symmetry of space group P3_121."]}, "run_times": {"this_property": ["Our DFT code, r²SCAN single point with density of states (24 atoms, 4×4×4 k-mesh, 648-point k-mesh for the density of states): 50 s on 16 vCPUs (AMD EPYC)."]}}